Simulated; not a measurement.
{"series": "Ordered monolayers: R–NH₂ → RNH₂*; bare tetragonal W₂N(001), of the β-Mo₂N type, with an N-rich top layer; 3.64 molecules per nm²", "what_changes": "the tail", "about": "These values are gathered from the members' own records, and the series may have further members that aren't given here. A pair of members is compared in the methods that have both. The methods disagree on it if two put it in opposite orders, each by more than any stated margin, and it's otherwise too close to tell if one is within that margin. Signs are counted likewise. A percentage is null where the mean size is within the margin. Agreement between methods doesn't show that they're right.", "quantities": [{"quantity": "the energy of the equation, per molecule, in eV", "methods_and_checks": ["Plane-wave PAW DFT in VASP 6.6.1, at 0 K with no vibrations. rev-vdW-DF2 relaxed the structures, and r²SCAN+rVV10, optB88-vdW and BEEF-vdW are single points on those. These calculations missed our marks against measured monolayers, as their changes of work function are off by 69 to 87%, mostly too negative, and their energies are unchecked. A second, harder search of 55 random layers found a packing over 0.1 eV lower for 3 of them, by up to 0.3 eV (16%). It moved their changes of work function, which depend strongly on the packing, by about 0.14 eV (12%) on average, and by up to 1.6 eV."], "members": [{"member": "R = butyl", "rev-vdW-DF2": -1.54, "r²SCAN+rVV10": -1.69, "optB88-vdW": -1.64, "BEEF-vdW": -1.03}, {"member": "R = phenyl", "rev-vdW-DF2": -1.46, "r²SCAN+rVV10": -1.65, "optB88-vdW": -1.59, "BEEF-vdW": -0.91}, {"member": "R = octyl", "rev-vdW-DF2": -1.86, "r²SCAN+rVV10": -2.04, "optB88-vdW": -2.1, "BEEF-vdW": -1.29}, {"member": "R = 1H,1H,2H,2H-perfluorodecyl", "rev-vdW-DF2": -1.96, "r²SCAN+rVV10": -2.32, "optB88-vdW": -2.46, "BEEF-vdW": -1.74}, {"member": "R = dodecyl", "rev-vdW-DF2": -2.2, "r²SCAN+rVV10": -2.38, "optB88-vdW": -2.58, "BEEF-vdW": -1.55}, {"member": "R = octadecyl", "rev-vdW-DF2": -2.73, "r²SCAN+rVV10": -2.91, "optB88-vdW": -3.33, "BEEF-vdW": -1.89}], "agreement": {"margin": 0.1, "all methods": {"on_each_member's_sign": {"agree": 6, "disagree": 0}, "on_each_pair's_order": {"agree": 12, "disagree": 1, "too_close_to_tell": 2}}, "r²SCAN+rVV10 against rev-vdW-DF2": {"on_each_member's_sign": {"agree": 6, "disagree": 0}, "on_each_pair's_order": {"agree": 12, "disagree": 0, "too_close_to_tell": 3}, "mean_difference": -0.207, "mean_absolute_difference_as_percent_of_the_mean_size": 10.6, "mean_absolute_difference_in_changes_between_members_as_percent_of_their_mean_size": 12.8}, "optB88-vdW against rev-vdW-DF2": {"on_each_member's_sign": {"agree": 6, "disagree": 0}, "on_each_pair's_order": {"agree": 13, "disagree": 0, "too_close_to_tell": 2}, "mean_difference": -0.325, "mean_absolute_difference_as_percent_of_the_mean_size": 16.6, "mean_absolute_difference_in_changes_between_members_as_percent_of_their_mean_size": 44.5}, "BEEF-vdW against rev-vdW-DF2": {"on_each_member's_sign": {"agree": 6, "disagree": 0}, "on_each_pair's_order": {"agree": 12, "disagree": 1, "too_close_to_tell": 2}, "mean_difference": 0.557, "mean_absolute_difference_as_percent_of_the_mean_size": 28.4, "mean_absolute_difference_in_changes_between_members_as_percent_of_their_mean_size": 42.0}}}, {"quantity": "the change of work function, in eV", "methods_and_checks": ["Plane-wave PAW DFT in VASP 6.6.1, at 0 K with no vibrations. rev-vdW-DF2 relaxed the structures, and r²SCAN+rVV10, optB88-vdW and BEEF-vdW are single points on those. These calculations missed our marks against measured monolayers, as their changes of work function are off by 69 to 87%, mostly too negative, and their energies are unchecked. A second, harder search of 55 random layers found a packing over 0.1 eV lower for 3 of them, by up to 0.3 eV (16%). It moved their changes of work function, which depend strongly on the packing, by about 0.14 eV (12%) on average, and by up to 1.6 eV."], "members": [{"member": "R = butyl", "rev-vdW-DF2": -2.1, "r²SCAN+rVV10": -2.05, "optB88-vdW": -2.1, "BEEF-vdW": -2.06}, {"member": "R = phenyl", "rev-vdW-DF2": -1.52, "r²SCAN+rVV10": -1.45, "optB88-vdW": -1.51, "BEEF-vdW": -1.48}, {"member": "R = octyl", "rev-vdW-DF2": -2.06, "r²SCAN+rVV10": -1.99, "optB88-vdW": -2.06, "BEEF-vdW": -2.06}, {"member": "R = 1H,1H,2H,2H-perfluorodecyl", "rev-vdW-DF2": -0.94, "r²SCAN+rVV10": -0.88, "optB88-vdW": -0.94, "BEEF-vdW": -0.88}, {"member": "R = dodecyl", "rev-vdW-DF2": -2.05, "r²SCAN+rVV10": -1.98, "optB88-vdW": -2.06, "BEEF-vdW": -2.06}, {"member": "R = octadecyl", "rev-vdW-DF2": -2.06, "r²SCAN+rVV10": -1.99, "optB88-vdW": -2.05, "BEEF-vdW": -2.07}], "agreement": {"margin": 0.3, "all methods": {"on_each_member's_sign": {"agree": 6, "disagree": 0}, "on_each_pair's_order": {"agree": 9, "disagree": 0, "too_close_to_tell": 6}}, "r²SCAN+rVV10 against rev-vdW-DF2": {"on_each_member's_sign": {"agree": 6, "disagree": 0}, "on_each_pair's_order": {"agree": 9, "disagree": 0, "too_close_to_tell": 6}, "mean_difference": 0.065, "mean_absolute_difference_as_percent_of_the_mean_size": 3.6, "mean_absolute_difference_in_changes_between_members_as_percent_of_their_mean_size": 1.7}, "optB88-vdW against rev-vdW-DF2": {"on_each_member's_sign": {"agree": 6, "disagree": 0}, "on_each_pair's_order": {"agree": 9, "disagree": 0, "too_close_to_tell": 6}, "mean_difference": 0.00167, "mean_absolute_difference_as_percent_of_the_mean_size": 0.3, "mean_absolute_difference_in_changes_between_members_as_percent_of_their_mean_size": 1.7}, "BEEF-vdW against rev-vdW-DF2": {"on_each_member's_sign": {"agree": 6, "disagree": 0}, "on_each_pair's_order": {"agree": 9, "disagree": 0, "too_close_to_tell": 6}, "mean_difference": 0.02, "mean_absolute_difference_as_percent_of_the_mean_size": 1.5, "mean_absolute_difference_in_changes_between_members_as_percent_of_their_mean_size": 7.3}}}]}